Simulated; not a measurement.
{"formula": "Mn6AlGe", "space_group": "Pm-3", "property": "orbital make-up of the electronic states", "method": {"name": "r²SCAN, with Löwdin's projections of the states", "program": "our DFT code", "known_error": "In our tests on 61 crystals, our DFT code and VASP agreed within 0.05 eV on a centre and 1 point on a share nine times in ten, but another choice of orbitals often changes a share by 10 to 60% of itself, and typically moves a centre by 0.1 eV, or by 0.3 for an early metal's d and 0.7 for a metal's p."}, "notes": ["Our DFT code projects the states on free atoms' orbitals, made orthogonal by Löwdin's method, and our own script averages over energy, so counts and shares are approximate.", "A shell's centre is the mean energy of the middle 80% of its filled states, over all its element's atoms, and its marks are the means around their 10% and 90% points. Its count includes its share of the bonds, so a formally empty shell has one too.", "Energies are from the Fermi level, and states are counted down to −12 eV, or −17 for Al 3p, Ge 4s and Ge 4p. A shell may have gaps between its marks, so its centre is a mean and needn't be a level. Weight in a distant band can pull a mark far out, and the centre too.", "Densities of states are of both spins, and are converged to about 5%, except beside narrow peaks and in dips. Those at the Fermi level are averaged over about 0.1 eV, so beside a steep edge they take in its tail.", "The rest of the states lies in shells that aren't named, such as most elements' outer s, or in no orbital, as between the atoms. Most metals' empty p shells aren't projected on, so their neighbours' counts and shares take in part of that weight.", "The remaining notes are on the crystal's structure and ground state.", "r²SCAN can give a metal moments that are too large, or that the real one lacks, and can choose the wrong order.", "r²SCAN's large moments on Mn made several metals' volumes over 5% too large in our tests."], "caution": "The crystal's structure or ground state is in some doubt; see the notes after the results.", "values": {"filled_shells": {"Mn 3d": {"electrons_per_atom": 5.7, "centre_eV": -2.83, "lower_mark_eV": -4.4, "upper_mark_eV": -0.8}, "Al 3p": {"electrons_per_atom": 2.9, "centre_eV": -3.11, "lower_mark_eV": -5.8, "upper_mark_eV": -0.8}, "Ge 4s": {"electrons_per_atom": 1.5, "centre_eV": -9.51, "lower_mark_eV": -10.7, "upper_mark_eV": -3.4}, "Ge 4p": {"electrons_per_atom": 3.6, "centre_eV": -3.88, "lower_mark_eV": -6.1, "upper_mark_eV": -0.9}}, "states_at_the_fermi_level_per_eV_per_atom": 0.56, "mean_states_per_eV_per_atom_in_ranges_from_the_fermi_level": {"−1.5 to 0 eV": 0.72, "−0.3 to 0 eV": 0.53, "0 to 0.3 eV": 0.71, "0 to 1.5 eV": 0.74}, "shares_at_the_fermi_level_percent": {"Mn 3d": 73, "Ge 4p": 5, "Al 3p": 5, "the rest": 16}, "states_at_the_fermi_level_per_eV_per_atom_of_its_element": {"Mn 3d": 0.55, "Al 3p": 0.21, "Ge 4s": 0.012, "Ge 4p": 0.23}}, "structure": {"cell": {"a": 4.842}, "sites": [["Mn", "6f", 0.2583, 0, 0.5], ["Al", "1a", 0, 0, 0], ["Ge", "1b", 0.5, 0.5, 0.5]], "relaxed_in": "r²SCAN", "starting_structure": "a guess, made by putting other elements into another crystal's structure, and relaxing or resizing it with learned potentials"}, "ground_state": {"method": "r²SCAN", "program": "our DFT code", "energy_above_hull_meV_per_atom": 74, "magnetic_order": "antiferromagnetic"}, "notes_on_the_results": {"notes": ["Within 1.5 eV of the Fermi level the density of states, per eV and atom and averaged over about 0.1 eV, is highest (1.20) at −0.55 eV. It stays above half of that from −0.93 to −0.28 eV. Within 1.5 eV of the Fermi level it is lowest (0.52) at −1.15 eV.", "The remaining notes are on the crystal's structure and ground state.", "Another structure of this formula, one built by analogy with a form of Ni₆AlGe, in space group P4/mmm, lies 41 meV per atom below the crystal.", "In its magnetic order, a distortion strains the crystal by up to 0.6% and shifts atoms by up to 0.02 Å, which is averaged out in the structure that is given."]}, "run_times": {"this_property": ["Our DFT code, r²SCAN single point with density of states (16 atoms, 7×7×7 k-mesh, 12×12×12 k-mesh for the density of states, spin-polarised): 72 s on 16 vCPUs (AMD EPYC)."]}}